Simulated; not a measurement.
{"material": "Im-3m Nb(110) on Pnma YF₃(111)", "family": "metals on semiconductors and insulators", "design": {"substrate": "YF3", "film": "Nb", "fit": 1}, "method": "One abrupt interface between two stoichiometric slabs in vacuum, at 0 K, with the film strained to the substrate. Indices are on the axes of each space group's standard setting. Each crystal was relaxed beforehand in r²SCAN+rVV10 in VASP. The learned potential PET-MAD ranked its faces and endings, and with D3 chose the arrangement, and but for magnetic metals and some other magnets set the film's thinning and inner displacements and each slab's far face, which DFT holds as they are. r²SCAN+rVV10 in our DFT code (PAW, 480 eV, dipole correction) relaxed up to 6 Å on each side of the interface, and the same atoms of each slab alone, for up to three pairs of endings. The values are those of the pair with the highest work of separation less the cost of its two cuts, which is the potential's less what the bare slabs gain in DFT. Band edges are those of the unstrained bulk crystals in HSE06, plus any spin–orbit shift from r²SCAN in VASP, lined up by the atoms' potentials in each slab's middle, and followed to the interface along any field there.", "check_against_measurements": {"summary": "The barriers were compared with published measurements on 249 pairs, whatever face was measured and with a pair's two barriers related by its measured gap, and were 0.45 eV off for electrons and 0.53 for holes (root mean square), with the largest misses on wide gaps. Their differences between two substrates under one metal beat predicting none, though for electrons only narrowly without the gaps of over 5 eV, but those between two metals on one substrate didn't: they were 0.44 eV off against 0.38, though 70% of those measured at 0.2 eV or more had the right sign. The works were compared with those of 62 pairs, mostly from liquid drops on ceramics or glass and then raised by 28% (the median by which the solid metals' calculated surface energies exceed their liquids' measured surface tensions), and were 0.76 J/m² too high on average, most of all on nitrides, SiC and diamond, and their differences were worse than predicting none (1.04 against 0.54 J/m²). The dipole is unchecked. Where two metals' barriers were calculated to differ by 0.65 eV or more, the measured difference was typically a third of that, so a ranking of metals is the calculation's, and may not hold in real contacts. The 25 electron barriers that were calculated at 0.6 eV or less, with 1.5 eV or more for holes, were 0.5 eV too low on average. About a fifth of the library was added after this comparison: most of its magnets, ordered alloys and semimetals, every crystal of over 24 atoms, and those with Pr, Nd or a noble gas. Eleven electron barriers with those metals, seven of them Cr's, were then 0.77 eV off, or 0.43 without Cr on BN, which was 2.2 eV too low. Three more were stopped unfinished.", "properties": {"electron barrier": {"bar": "missed, with an error in a change of substrate of 0.63 eV, against a bar of 0.40 and 1.31 for predicting no change", "least_change_taken_as_resolved": "0.65 eV"}, "hole barrier": {"bar": "missed, with an error in a change of substrate of 0.80 eV, against a bar of 0.40 and 1.71 for predicting no change", "least_change_taken_as_resolved": "0.8 eV"}}, "failed": {"a barrier's change between two metals on one substrate": "an error of 0.44 eV, against a bar of 0.40 and 0.38 for predicting no change", "work of separation": "an error in a change of 1.04 J/m², against a bar of 0.45 and 0.54 for predicting no change"}}, "known_limit": "Against measurements of liquid metals on crystals with a gap, this method's works of separation did worse than predicting no change. They are those of ideal, clean faces, and can be many times the measured ones, above all on diamond, SiC and nitrides.", "warnings": ["Nothing tests how far the two crystals would react in time, or whether this interface could be grown. Other faces, endings or oxygen contents can give very different values."], "caution": "Some of these results are doubtful; see the notes after them.", "substrate": {"formula": "YF3", "space_group": "Pnma", "lattice_lengths_A": [6.37, 6.835, 4.34], "face": "(111)", "cells_in_the_ending": 1, "outer_planes_before_relaxing": "F, F₃ at 0.5 Å, YF₂ at 1.1 Å, Y at 1.4 Å (the cut goes through a plane of F₂, and leaves it partly filled, with F)", "on_the_relaxed_bare_face": "each element's outermost atom lies at a depth of 0.0 Å for F and 1.0 Å for Y", "hse06_gap_eV": 10.31, "r2scan_rvv10_gap_without_spin_orbit_coupling_eV": 8.72, "spin_orbit_coupling_included": true, "bare_ionisation_energy_eV": 10.42, "bare_electron_affinity_eV": 0.11}, "film": {"formula": "Nb", "space_group": "Im-3m", "lattice_lengths_A": [3.294, 3.294, 3.294], "face": "(110)", "cells_in_the_ending": 1, "outer_planes_before_relaxing": "Nb, Nb at 2.3 Å", "note": "The lattice lengths are the unstrained crystal's, and the bare levels the strained film's.", "bare_work_function_eV": 4.72}, "fit": "8 cells of Nb(110) on 1 of YF₃(111), with [1-1-2] along [10-1], in 59.5 Å² and 136 atoms; the film is strained by +1.6% and −4.6% in the plane and +2.3% along its normal", "values": {"electron_barrier_eV": 3.29, "hole_barrier_eV": 7.02, "work_of_separation_J_per_m2": 0.95, "shortest_distance_across_A": 2.15, "interface_dipole_eV": 1.33}, "standard_errors": {}, "definitions": {"electron_barrier_eV": "The substrate's conduction edge less the Fermi level.", "hole_barrier_eV": "The Fermi level less the substrate's valence edge.", "work_of_separation_J_per_m2": "The energy to part the interface into two relaxed slabs, with the film still strained.", "shortest_distance_across_A": "The shortest distance between an atom of the substrate and one of the film.", "interface_dipole_eV": "How far joining raises the film's levels against the substrate's, from where a common vacuum level puts them."}, "search": ["the learned potential PET-MAD, with D3's dispersion, relaxed 32 placings, and has a work of separation of 1.12 J/m² for this one", "YF₃ ends, before relaxing and in one cell of its face, in F, F₃ at 0.5 Å, YF₂ at 1.1 Å, Y at 1.4 Å (the cut goes through a plane of F₂, and leaves it partly filled, with F)"], "other_endings": [], "bonding": "shortest distance across 2.15 Å (Nb–F, the film's atom first); contacts within 1.17 times their covalent radii and 0.7 Å of both atoms' shortest: Nb–F 6.7 per nm² at 2.15–2.45 Å, Nb–Y 5.0 per nm² at 3.13–3.79 Å", "structure": {"cell_A": [[7.708, 0.0, 0.0], [2.443, 7.719, 0.0], [0.0, 0.0, 43.2]], "symbols": "F F F F Y F F Y Y F F Y F F F F F F F F Y F F Y Y F F Y F F F F F F F F Y F F Y Y F F Y F F F F F F F F Y F F Y Y F F Y F F F F F F F F Y F F Y Y F F Y F F F F F F F F Y F F Y Y F F Y F F F F Nb Nb Nb Nb Nb Nb Nb Nb Nb Nb Nb Nb Nb Nb Nb Nb Nb Nb Nb Nb Nb Nb Nb Nb Nb Nb Nb Nb Nb Nb Nb Nb Nb Nb Nb Nb Nb Nb Nb Nb", "substrate_atoms": 96, "positions_from_the_learned_potential_A": [[3.55, 3.01, 6.54], [8.06, 5.27, 6.8], [5.99, 7.61, 7.11], [1.35, 1.55, 7.13], [1.57, 3.66, 7.58], [9.6, 7.42, 7.7], [3.41, 5.2, 7.6], [4.97, 3.54, 8.07], [4.04, 7.31, 8.21], [5.76, 5.55, 8.43], [7.2, 3.18, 8.36], [7.6, 6.91, 8.44], [5.39, 1.49, 8.81], [3.03, 2.95, 9.15], [8.95, 5.17, 9.22], [3.29, 0.2, 9.65], [0.93, 1.13, 9.73], [5.36, 3.68, 10.23], [3.67, 6.12, 10.25], [8.9, 7.48, 10.37], [6.76, 1.97, 10.72], [7.04, 5.76, 10.88], [8.6, 3.32, 10.92], [2.61, 1.8, 11.14], [9.2, 5.49, 11.46], [3.21, 3.95, 11.64], [4.8, 1.48, 11.75], [5.08, 5.28, 11.87], [5.33, 7.52, 12.19], [0.53, 1.19, 12.3], [6.51, 3.55, 12.41], [3.23, 6.2, 12.85], [8.61, 7.13, 12.94], [2.89, 2.06, 13.38], [8.87, 4.43, 13.49], [6.51, 5.81, 13.6], [4.32, 0.35, 13.91], [4.6, 4.14, 14.03], [6.17, 1.67, 14.13], [0.16, 0.14, 14.3], [6.79, 3.81, 14.66], [0.78, 2.27, 14.84], [4.8, 7.52, 14.94], [2.63, 3.6, 15.06], [2.89, 5.85, 15.37], [8.23, 7.24, 15.48], [4.06, 1.88, 15.58], [8.49, 4.54, 16.02], [6.17, 5.46, 16.12], [0.45, 0.4, 16.56], [6.43, 2.76, 16.66], [4.06, 4.14, 16.77], [4.32, 6.4, 17.08], [2.16, 2.48, 17.2], [3.72, 0.01, 17.3], [7.87, 6.19, 17.48], [4.35, 2.14, 17.84], [6.05, 0.61, 18.01], [2.35, 5.86, 18.12], [7.9, 1.93, 18.24], [8.15, 4.19, 18.55], [5.79, 5.57, 18.66], [1.62, 0.22, 18.76], [6.05, 2.87, 19.2], [3.72, 3.8, 19.29], [8.15, 6.45, 19.73], [3.98, 1.09, 19.84], [1.62, 2.49, 19.98], [1.9, 4.73, 20.21], [7.44, 0.83, 20.44], [3.75, 6.05, 20.47], [5.45, 4.54, 20.62], [1.94, 0.48, 20.98], [6.08, 6.66, 21.21], [7.64, 4.17, 21.33], [5.47, 0.29, 21.37], [5.69, 2.53, 21.77], [3.37, 3.92, 21.88], [9.3, 6.27, 21.91], [3.64, 1.16, 22.46], [1.35, 2.08, 22.54], [5.72, 4.79, 22.95], [3.99, 7.03, 22.92], [6.84, 0.83, 23.26], [7.19, 3.09, 23.39], [7.44, 6.88, 23.57], [9.08, 4.36, 23.66], [3.09, 2.85, 23.86], [9.62, 6.47, 24.11], [3.64, 4.94, 24.55], [5.31, 2.75, 24.69], [5.5, 6.41, 24.52], [3.25, 0.93, 25.01], [0.81, 2.29, 25.02], [7.01, 4.72, 25.15], [3.52, 7.41, 25.24], [3.14, 1.26, 36.66], [1.87, 0.3, 34.39], [3.14, 1.26, 32.01], [1.87, 0.35, 29.64], [3.23, 1.29, 27.17], [5.63, 6.08, 36.66], [4.36, 5.12, 34.39], [5.63, 6.08, 32.01], [4.33, 5.09, 29.67], [5.62, 6.05, 27.67], [8.26, 2.22, 36.66], [6.99, 1.26, 34.39], [8.27, 2.22, 32.01], [7.01, 1.26, 29.6], [8.31, 2.26, 27.14], [3.05, 7.04, 36.66], [9.48, 6.08, 34.39], [3.05, 7.05, 32.01], [9.47, 6.07, 29.64], [3.08, 7.1, 27.29], [3.09, 4.15, 36.66], [1.82, 3.19, 34.39], [3.1, 4.15, 32.01], [1.83, 3.2, 29.58], [3.08, 4.23, 27.29], [5.72, 0.29, 36.66], [6.9, 7.05, 34.39], [5.73, 0.3, 32.01], [6.92, 7.07, 29.68], [5.78, 0.2, 27.38], [8.21, 5.11, 36.66], [6.95, 4.16, 34.39], [8.22, 5.12, 32.01], [6.97, 4.1, 29.57], [8.15, 5.1, 27.15], [5.68, 3.18, 36.66], [4.41, 2.23, 34.39], [5.68, 3.19, 32.01], [4.42, 2.23, 29.57], [5.59, 3.06, 26.99]], "relaxed_positions_A": [[3.55, 3.01, 6.54], [8.06, 5.27, 6.8], [5.99, 7.61, 7.11], [1.35, 1.55, 7.13], [1.57, 3.66, 7.58], [9.6, 7.42, 7.7], [3.41, 5.2, 7.6], [4.97, 3.54, 8.07], [4.04, 7.31, 8.21], [5.76, 5.55, 8.43], [7.2, 3.18, 8.36], [7.6, 6.91, 8.44], [5.39, 1.49, 8.81], [3.03, 2.95, 9.15], [8.95, 5.17, 9.22], [3.29, 0.2, 9.65], [0.93, 1.13, 9.73], [5.36, 3.68, 10.23], [3.67, 6.12, 10.25], [8.9, 7.48, 10.37], [6.76, 1.97, 10.72], [7.04, 5.76, 10.88], [8.6, 3.32, 10.92], [2.61, 1.8, 11.14], [9.2, 5.49, 11.46], [3.21, 3.95, 11.64], [4.8, 1.48, 11.75], [5.08, 5.28, 11.87], [5.33, 7.52, 12.19], [0.53, 1.19, 12.3], [6.51, 3.55, 12.41], [3.23, 6.2, 12.85], [8.61, 7.13, 12.94], [2.89, 2.06, 13.38], [8.87, 4.43, 13.49], [6.51, 5.81, 13.6], [4.32, 0.35, 13.91], [4.6, 4.14, 14.03], [6.17, 1.67, 14.13], [0.16, 0.14, 14.3], [6.79, 3.81, 14.66], [0.78, 2.27, 14.84], [4.8, 7.52, 14.94], [2.63, 3.6, 15.06], [2.89, 5.85, 15.37], [8.23, 7.24, 15.48], [4.06, 1.88, 15.58], [8.49, 4.54, 16.02], [6.17, 5.46, 16.12], [0.45, 0.4, 16.56], [6.43, 2.76, 16.66], [4.06, 4.14, 16.77], [4.32, 6.4, 17.08], [2.16, 2.48, 17.2], [3.72, 0.01, 17.3], [7.87, 6.19, 17.48], [4.35, 2.14, 17.84], [6.05, 0.61, 18.01], [2.35, 5.86, 18.12], [7.9, 1.93, 18.24], [8.15, 4.19, 18.55], [5.79, 5.57, 18.66], [1.62, 0.22, 18.76], [6.05, 2.87, 19.2], [3.72, 3.8, 19.29], [8.15, 6.45, 19.73], [3.98, 1.09, 19.84], [1.62, 2.48, 19.94], [1.88, 4.72, 20.26], [7.43, 0.8, 20.41], [3.73, 6.05, 20.46], [5.42, 4.52, 20.67], [1.92, 0.49, 21.01], [6.05, 6.66, 21.19], [7.62, 4.17, 21.28], [5.45, 0.27, 21.41], [5.72, 2.5, 21.71], [3.33, 3.9, 21.86], [9.28, 6.24, 21.92], [3.61, 1.16, 22.43], [1.29, 2.12, 22.5], [5.8, 4.8, 22.93], [3.95, 7.1, 22.9], [6.83, 0.79, 23.23], [7.12, 3.04, 23.45], [7.42, 6.84, 23.57], [8.9, 4.39, 23.77], [3.0, 2.82, 23.95], [9.59, 6.47, 24.14], [3.6, 4.97, 24.33], [5.17, 2.67, 24.39], [5.44, 6.4, 24.5], [3.24, 0.87, 24.99], [0.85, 2.25, 25.0], [6.67, 4.62, 25.48], [3.5, 7.37, 25.26], [3.37, 1.01, 36.72], [2.1, 0.06, 34.45], [3.37, 1.02, 32.06], [2.11, 0.08, 29.66], [3.45, 0.98, 27.24], [5.86, 5.84, 36.72], [4.59, 4.88, 34.45], [5.86, 5.84, 32.06], [4.58, 4.89, 29.73], [5.9, 5.75, 27.52], [8.49, 1.98, 36.72], [7.22, 1.02, 34.45], [8.49, 1.98, 32.06], [7.24, 1.04, 29.67], [8.54, 2.0, 27.17], [3.27, 6.8, 36.72], [9.71, 5.84, 34.45], [3.27, 6.81, 32.06], [9.7, 5.85, 29.74], [3.28, 6.86, 27.34], [3.32, 3.91, 36.72], [2.05, 2.95, 34.45], [3.32, 3.91, 32.06], [2.04, 2.92, 29.66], [3.27, 4.02, 27.5], [5.95, 0.05, 36.72], [7.13, 6.81, 34.45], [5.95, 0.05, 32.06], [7.12, 6.82, 29.72], [5.93, 0.07, 27.49], [8.44, 4.87, 36.72], [7.17, 3.91, 34.45], [8.44, 4.88, 32.06], [7.18, 3.87, 29.65], [8.51, 4.89, 27.37], [5.9, 2.94, 36.72], [4.63, 1.98, 34.45], [5.91, 2.95, 32.06], [4.63, 1.99, 29.71], [5.83, 2.87, 27.29]], "largest_force_eV_per_A": 0.077}, "notes_on_the_results": {"warnings": ["YF₃'s bare levels, and so the dipole, are those of its partly filled plane, and may be far from a real surface's. So may the line-up, where the crystals hardly bond."]}, "run_times": ["structure search with the learned potential PET-MAD and D3 (136 atoms): 387 s on 16 vCPUs (AMD EPYC).", "r²SCAN+rVV10 potentials and edges of a bulk crystal in our DFT code (16 atoms): 5 s on 16 vCPUs (AMD EPYC).", "HSE06 band edges of a bulk crystal in our DFT code (16 atoms): 9 s on 16 vCPUs (Intel Xeon).", "r²SCAN+rVV10 relaxation of a slab in our DFT code, 3 runs (40 to 136 atoms): 24 to 704 s each on 16 vCPUs (Intel Xeon).", "r²SCAN+rVV10 single point of a slab in our DFT code, 3 runs (40 to 136 atoms): 11 to 216 s each on 16 vCPUs (AMD EPYC)."]}